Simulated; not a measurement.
{"property": "ideal shear strength", "host": "InSb", "host_structure": "zinc-blende", "load": "shear on (1 1 1) along [1 1 -2]", "series": ["Ideal strengths of zinc-blende InSb", "The ideal strength of zinc-blende crystals in shear on (1 1 1) along [1 1 -2]"], "definition": "The crystal's (1 1 1) planes, whose normal is z, are sheared evenly towards [1 1 -2], which is x, with its atoms and the other five stresses relaxed. The ideal strength is the first peak of the true stress against the engineering strain, along a path that keeps the cell's periodicity and the symmetry that the load leaves. It is an upper bound for a crystal with no defects, and real ones usually fail far below it.", "method": "r²SCAN, PBEsol and RPBE each relaxed the crystal and followed its own path, in VASP 6.6.1 (a patched build), in a cell of 2 atoms with 4,096 k-points and Gaussian smearing of 0.1 eV. All values are from plane waves to 600 eV and the PAW datasets In_d_GW and Sb_d_GW. Stresses were corrected for the basis's Pulay stress. An optimiser of ours relaxed whatever the load's symmetry leaves free, until what was left should change the stress by about 1% or 0.02 GPa, though a point, even the peak, can be some 6% high where the crystal is about to give way. The highest point was then nudged, within that symmetry, and relaxed again more tightly. A fall of under 2% or 0.03 GPa isn't counted as a peak. The peak is the highest calculated point, so its strain can be off by half a step, and its stress can be about 2% low. HSE06 is a single point at r²SCAN's peak, on 108 k-points. Its stress is the slope of its energy along that path, with r²SCAN's change to the finer mesh added, so it only estimates its own peak. The runs had no spin, and at the highest stress a start from parallel moments found no lower state. r²SCAN's path was tested near its highest stress, and further back if it was unstable there. The test took the phonons by finite displacements (Phonopy), at the 16 wavevectors of a supercell of 32 atoms with 32 k-points, and long waves in every direction from the elastic constants under that stress. It misses instabilities at other wavevectors, and any that has healed by that strain. Wavevectors are in the conventional cell's reciprocal vectors. Gaps are those on the k-mesh. There is no spin–orbit coupling, zero-point motion or temperature.", "known_errors": "On the cases calculated so far, the main method missed its check against published measurements, most of them taken from abstracts or at second hand: a crystal's lowest limit in shear differed from the stress at an indenter's first pop-in by 38% (1.9 GPa) at the median of 22 crystals, and was the higher in 12, and the order was right in 83% of the pairs whose measurements differ by over 30%. In a sample of cases, a finer k-mesh with less smearing moved most peaks by under 1%, but several metals' by up to 7%. Where a curve pauses, the mesh can also decide whether that pause counts as the first peak, and so change the value severalfold. Single points in a second code, our DFT code, on the same structures gave most peak stresses within 2%, and all over 1 GPa within 6%. Where PBEsol's peak was estimated in the same way as HSE06's, as a test, it missed that functional's own by 1% at the median, but by over 10% in a few cases.", "peak_stress_GPa": {"r2SCAN": 2.77, "PBEsol": 2.28, "RPBE": 2.46, "HSE06": 3.18}, "agreement": "The methods span 0.9 GPa, or 34% of their mean size.", "strain_at_the_peak_percent": {"r2SCAN": 31.5, "PBEsol": 24.5, "RPBE": 31.5}, "how_the_path_ends": {"r2SCAN, PBEsol and RPBE": "The stress passes through a smooth peak."}, "earlier_instability": "In r²SCAN no tested phonon or long wave is clearly unstable at a strain of 28.0%, where the stress is 99% of its highest.", "peak_stress_over_modulus_under_this_load_r2SCAN": 0.155, "unstrained_crystal": {"space_group": "F-43m (216)", "conventional_cell_to_which_the_indices_refer": {"r2SCAN": {"a_ang": 6.558}, "PBEsol": {"a_ang": 6.518}, "RPBE": {"a_ang": 6.716}}, "modulus_under_this_load_from_the_elastic_constants_r2SCAN_GPa": 17.9, "the_same_from_a_parabola_through_the_path's_first_three_points_r2SCAN_GPa": 17.3, "structure_r2SCAN": {"cell_ang": [[-1.339, 2.319, 3.786], [-1.339, -2.319, 3.786], [2.677, 0.0, 3.786]], "atoms_ang": ["In 0.000 0.000 0.000", "Sb 0.000 0.000 2.840"]}}, "path_r2SCAN": {"columns": ["strain_percent", "stress_GPa", "energy_meV_per_atom", "volume_change_percent", "strain_along_z_percent", "the_In–Sb_bond_that_stretches_most_ang", "gap_eV"], "rows": ["0.0 | 0.0 | 0.0 | 0.0 | 0.0 | 2.84 | 0.0", "1.4 | 0.24 | 0.4 | 0.0 | 0.0 | 2.842 | 0.0", "3.5 | 0.6 | 2.3 | 0.0 | 0.0 | 2.847 | 0.0", "7.0 | 1.12 | 9.1 | -0.1 | 0.0 | 2.853 | 0.14", "10.5 | 1.57 | 19.7 | -0.3 | 0.0 | 2.86 | 0.18", "14.0 | 1.94 | 33.5 | -0.5 | 0.0 | 2.867 | 0.19", "17.5 | 2.25 | 50.2 | -0.8 | 0.0 | 2.875 | 0.09", "21.0 | 2.48 | 69.1 | -1.2 | -0.2 | 2.881 | 0.0", "24.5 | 2.65 | 89.7 | -1.7 | -0.3 | 2.889 | 0.0", "28.0 | 2.75 | 111.5 | -2.3 | -0.6 | 2.896 | 0.0", "31.5 | 2.77 | 133.8 | -3.1 | -1.0 | 2.901 | 0.0", "35.0 | 2.72 | 156.2 | -4.0 | -1.5 | 2.907 | 0.0", "38.5 | 2.63 | 177.9 | -5.0 | -2.1 | 2.914 | 0.0"]}, "tests_of_stability_r2SCAN": {"columns": ["strain_percent", "lowest_phonon", "stiffness_of_the_softest_long_wave_GPa"], "rows": ["28.0 | 0.91 THz at q = (1, 0, 0) | 2.5"]}, "path_PBEsol_strain_percent_and_stress_GPa": "0.0 0.0; 1.4 0.23; 3.5 0.56; 7.0 1.03; 10.5 1.44; 14.0 1.76; 17.5 2.02; 21.0 2.2; 24.5 2.28; 28.0 2.26; 31.5 2.16", "path_RPBE_strain_percent_and_stress_GPa": "0.0 0.0; 1.4 0.21; 3.5 0.51; 7.0 0.97; 10.5 1.36; 14.0 1.69; 17.5 1.96; 21.0 2.16; 24.5 2.32; 28.0 2.42; 31.5 2.46; 35.0 2.43; 38.5 2.35", "at_the_highest_stress_r2SCAN": {"space_group": "Cm (8)", "stresses_xx_yy_zz_yz_xz_xy_GPa_tension_positive": [0.0, -0.01, 0.01, 0.0, 2.77, 0.0], "bonds_in_the_cell_with_their_lengths_unstrained_and_here_ang": ["2 In–Sb: 2.84 to 2.90", "2 In–Sb: 2.84 to 2.83"], "structure": {"cell_ang": [[-0.059, 2.428, 3.749], [-0.059, -2.428, 3.749], [3.696, 0.0, 3.749]], "atoms_ang": ["In -0.042 0.000 0.040", "Sb 0.937 0.000 2.771"]}}, "gaps_there_on_HSE06's_mesh_eV": {"HSE06": 0.32, "r2SCAN": 0.11}, "run_times": ["r²SCAN relaxation of the crystal, in VASP (2 atoms): 274 s on 16 vCPUs (AMD EPYC).", "r²SCAN relaxations along the path, in VASP, 5 runs (2 atoms): 1,346 to 1,926 s each on 16 vCPUs (AMD EPYC).", "r²SCAN single point at the peak, and a trial of moments, in VASP (2 atoms): 1,507 s on 16 vCPUs (AMD EPYC).", "HSE06 single point at the peak, in VASP (2 atoms): 887 s on 32 vCPUs (AMD EPYC).", "r²SCAN single point at the peak, in VASP (2 atoms): 24 s on 16 vCPUs (AMD EPYC).", "r²SCAN phonons and stiffness of the unstrained crystal, in VASP (32 atoms): 2,986 s on 32 vCPUs (AMD EPYC).", "r²SCAN phonons and stiffness of the strained crystal, in VASP (32 atoms): 23,402 s on 32 vCPUs (AMD EPYC).", "PBEsol relaxation of the crystal, in VASP (2 atoms): 51 s on 16 vCPUs (AMD EPYC).", "PBEsol relaxations along the path, in VASP, 2 runs (2 atoms): 277 to 1,310 s each on 16 vCPUs (AMD EPYC, Intel Xeon).", "RPBE relaxation of the crystal, in VASP (2 atoms): 75 s on 16 vCPUs (AMD EPYC).", "RPBE relaxations along the path, in VASP, 2 runs (2 atoms): 1,186 to 1,247 s each on 16 vCPUs (AMD EPYC)."]}